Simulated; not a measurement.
{"reaction": "WOCl4 + CH3C(O)OH → WO(CH3C(O)O)Cl3 + HCl", "what": "Protolysis in the gas: the CH3C(O)O of CH3C(O)OH takes the place of Cl on W, and that leaves with its H.", "abbreviations": {"CH3C(O)O": "acetate"}, "about": "One reaction of two uncharged molecules in the gas. The first is a precursor for atomic layer or chemical vapour deposition, a fragment of one or the product of its earlier exchanges, and the other a co-reactant, etchant, by-product or radical that it may meet. Such reactions run where doses overlap, and are only analogues of those on a surface. The reaction was listed by rule, so the same pair may react faster in another way, and its molecules may never have been made. Each is taken as a monomer, though some, such as BH3 and many of Al's, dimerise. Formulas show which atoms are joined, and no multiple bonds.", "method": {"program": "PySCF 2.15.1, in Gaussian basis sets with density fitting. Elements beyond Kr have scalar-relativistic core potentials, and lighter ones no relativity.", "search": "The learned potential OrbMol-v2 searched each molecule's shapes, conformers and spins. It sought the path from random guesses with the bonds half made, and by drawing the free molecules together, and followed each saddle down on both sides. Isomers of one complex are taken to interconvert freely.", "structures": "The lowest few forms of each molecule and the lowest path's saddles were relaxed in ωB97X-D3(BJ), in def2-TZVP with def2-SVP on C and H. So were that path's intermediates, and the reactants' complex and the deepest one where the potential binds them by over 34 kJ/mol, in one whole spin. That functional also gave the harmonic vibrations (by finite differences), the dipoles, the Mayer bond orders and the Hirshfeld charges, whose free atoms are spherical, spin-restricted Hartree–Fock ones.", "energies": "Single points on those structures in def2-TZVPD, with no counterpoise correction. ωB97M-V is the main method, and each molecule has the spin that is lowest in it. Open shells are unrestricted, and so is a singlet saddle, pair's complex or molecule with a partly filled d shell, where ωB97X-D3(BJ) finds that lower. Those states were tested for stability only in that functional, from which the others start. The d⁰ molecules of Cr, Ru and Os were tested too, unless a doubt says otherwise, but are taken as open shells only where all four functionals prefer that by 8 kJ/mol or more, since exact exchange favours it. Other singlet molecules are restricted and untested. r²SCAN has no exact exchange, and usually puts barriers too low. Spin–orbit coupling is left out, but for the levels of free O, OH and halogen atoms, which are from separate first-order PBE0 runs in our DFT code.", "CCSD(T)": "On restricted Hartree–Fock orbitals with a frozen core, in def2-TZVPP, plus MP2's change on going to def2-QZVPP. It isn't extrapolated to a complete basis. Transition metals' outer s and p shells, and the d shells of Ga to Br and In to I, are correlated in these valence bases with no counterpoise correction, which overbinds their saddles and complexes (by up to 26 kJ/mol, or 39%, in a few tests in MP2).", "thermal_terms": "Ideal gases at 1 bar, of rigid rotors with unscaled harmonic vibrations, each in one conformer. The entropy of modes under about 100 cm⁻¹ is damped by Grimme's formula. All the methods share these terms.", "rates": "Transition-state theory from the free reactants over each saddle, with Eckart's tunnelling. That is in series with their meeting, as hard spheres 5 Å across, and with the products' parting, by detailed balance with such a meeting (or for a single product, with its falling apart at kT/h). They're forward rates, in the limit of high pressure, with any complex in a steady state. An error of 10 kJ/mol changes one eightfold at 300 °C. The shared entropies' error can be tenfold too, and isn't in the spread."}, "known_errors": ["Against measurements on small molecules, ωB97M-V missed three of our five marks. Its reaction enthalpies are off by 7 kJ/mol on average (8%) in 27 cases with no transition metal, which passed, and by 20 (24%) in 14 with one, which missed. Its 16 rates of abstraction are off threefold on average, which passed. Its 12 other rates are off twentyfold, and their changes between like cases by 106%, which missed. The worst are its only two of transition metals: Ti(NMe2)4 with NH3 is ten million times too slow, for no known reason, and Fe(CO)4 with H2, which changes spin, 20,000 times too fast. Its 20 activation energies are off by 7 kJ/mol (42%), which missed. In that order CCSD(T), which lacks that Ti case, is off by 6%, 16%, elevenfold, eightfold and 21%. Four more cases have no calculated rate. Nearly all the rates are of silanes and germanes, and none is of Mo, W, Ru, Rh or Ir, nor of an exchange between centres, a silylation, an addition to an oxo or a transfer of O.", "In 47 random cases with a rate, most of them small, a separate search from other random starts gave one over ten times higher in 1 (2%), by 300,000 times, and over ten times lower in 2.", "DFT refines only the potential's lowest saddle for a stage, unless that fails. "], "molecules": {"WOCl4": {"spin": "singlet", "reacting_bonds": ["W–Cl 2.28 Å, order 1.10"], "charges_e": ["W +0.69"], "dipole_D": 0.46, "symmetry_number": 4}, "CH3C(O)OH": {"spin": "singlet", "reacting_bonds": ["H–O 0.97 Å, order 0.95"], "dipole_D": 1.77, "symmetry_number": 1}, "WO(CH3C(O)O)Cl3": {"spin": "singlet", "reacting_bonds": ["W–O 2.04 Å, order 0.74; summed over that group's 2 donor atoms, 1.09"], "charges_e": ["W +0.71"], "dipole_D": 3.28, "symmetry_number": 1}, "HCl": {"spin": "singlet", "reacting_bonds": ["H–Cl 1.28 Å, order 0.99"], "dipole_D": 1.26, "symmetry_number": 1}}, "reaction_enthalpy_at_298_K_kJ_mol": {"ωB97M-V": -23.9, "PW6B95-D3(BJ)": -15.8, "PBE0-D3(BJ)": -9.8, "r²SCAN-D4": -18.3, "CCSD(T)": -27.9, "range": "18.1 kJ/mol, 95% of their mean size", "signs": "agree"}, "of_which_zero_point_kJ_mol": -11.9, "reaction_entropy_at_298_K_J_mol_K": -25.8, "ωB97M-V_reaction_free_energy_at_1_bar_kJ_mol": {"100 °C": -14.1, "200 °C": -11.4, "300 °C": -8.9, "400 °C": -6.4}, "paths": [{"whole_spin": "singlet", "tries": 192, "path": "The lowest found. A lower one may exist.", "stages": [{"saddle_between": "the reactants' complex and the products' complex, by descents in DFT", "imaginary_mode_cm-1": "43i", "enthalpy_over_the_free_reactants_at_298_K_kJ_mol": {"ωB97M-V": -19.4, "PW6B95-D3(BJ)": -13.7, "PBE0-D3(BJ)": -11.8, "r²SCAN-D4": -16.6, "CCSD(T)": -19.0, "range": "7.6 kJ/mol, 47% of their mean size", "signs": "agree"}, "of_which_zero_point_kJ_mol": -8.1, "entropy_at_298_K_J_mol_K": -162.5, "parting": ["W–Cl 3.94 Å, order 0.08", "H–O 1.91 Å, order 0.00"], "forming": ["W–O 1.95 Å, order 0.86; summed over that group's 2 donor atoms, 0.96", "H–Cl 1.29 Å, order 0.95"], "charge_on_the_first_reactants_atoms_e": 0.02, "structure_Å": "W 0.00 0.00 0.00; Cl -2.05 -0.91 -0.38; Cl 1.47 1.63 -0.59; Cl -2.19 2.82 -1.65; Cl -0.95 1.44 1.46; O 0.79 -1.02 1.04; C 0.72 -1.33 -3.99; H 0.37 -2.36 -3.85; H 0.39 -0.94 -4.96; H 1.82 -1.34 -3.93; C 0.17 -0.48 -2.88; O 0.54 -0.88 -1.65; O -0.53 0.50 -3.02; H -1.60 1.97 -2.41"}], "lowest_complexes_found": [{"what": "the reactants' complex", "enthalpy_over_the_free_reactants_at_298_K_kJ_mol": {"ωB97M-V": -81.1, "PW6B95-D3(BJ)": -74.8, "PBE0-D3(BJ)": -75.1, "r²SCAN-D4": -78.0, "range": "6.3 kJ/mol, 8% of their mean size", "signs": "agree"}, "entropy_at_298_K_J_mol_K": -159.8, "parting": ["W–Cl 2.37 Å, order 0.88", "H–O 0.99 Å, order 0.89"], "forming": ["W–O 2.31 Å, order 0.29", "H–Cl 2.14 Å, order 0.12"], "charge_on_the_first_reactants_atoms_e": -0.17}]}], "rates": {"°C": [100, 200, 300, 400], "log10_rate_constant_cm3_per_molecule_and_s": {"ωB97M-V": [-12.3, -12.8, -13.0, -13.2], "PW6B95-D3(BJ)": [-13.1, -13.4, -13.6, -13.7], "PBE0-D3(BJ)": [-13.4, -13.6, -13.7, -13.8], "r²SCAN-D4": [-12.7, -13.1, -13.3, -13.4], "CCSD(T)": [-12.4, -12.8, -13.1, -13.3], "range": [1.1, 0.8, 0.7, 0.6]}, "ωB97M-V_log10_chance_per_collision": [-2.8, -3.3, -3.6, -3.8], "ωB97M-V_limited_at_300_°C_by": "a saddle", "ωB97M-V_tunnelling_factor_at_the_highest_saddle": [1.0, 1.0, 1.0, 1.0]}, "doubts": ["Some of these results are doubtful; see the notes after them."], "notes_on_the_results": {"doubts": ["Its highest saddle lies below the free reactants in electronic energy, where transition-state theory overstates the rate. No barrier was sought on the way into the complex before it."]}, "run_times": ["search over shapes, conformers and spins, with the learned potential OrbMol-v2, 4 runs (2 to 12 atoms): 10 to 54 s each on 4 vCPUs (AMD EPYC).", "ωB97X-D3(BJ) relaxations and vibrations, and single points in four functionals, in PySCF, 2 runs (6 to 12 atoms): 356 to 1,205 s each on 8 vCPUs (AMD EPYC).", "ωB97X-D3(BJ) relaxations and vibrations, and single points in four functionals, in PySCF, 2 runs (2 to 8 atoms): 8 to 142 s each on 4 vCPUs (AMD EPYC).", "search for a reaction's path, with the learned potential OrbMol-v2, 2 runs (14 atoms): 376 to 657 s each on 16 vCPUs (AMD EPYC).", "ωB97X-D3(BJ) saddle search and vibrations, and single points in four functionals, in PySCF (14 atoms): 4,067 s on 16 vCPUs (AMD EPYC).", "ωB97X-D3(BJ) relaxation of a complex, its vibrations, and single points in four functionals, in PySCF (14 atoms): 2,523 s on 16 vCPUs (AMD EPYC).", "CCSD(T) in a triple-zeta basis, and MP2 in that and a quadruple-zeta one, in PySCF, 2 runs (12 to 14 atoms): 4,833 to 6,747 s each on 32 vCPUs (AMD EPYC).", "CCSD(T) in a triple-zeta basis, and MP2 in that and a quadruple-zeta one, in PySCF, 2 runs (6 to 8 atoms): 94 to 892 s each on 8 vCPUs (AMD EPYC).", "CCSD(T) in a triple-zeta basis, and MP2 in that and a quadruple-zeta one, in PySCF (2 atoms): 4 s on 4 vCPUs (AMD EPYC)."]}